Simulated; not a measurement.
{"formula": "Y6CrO12", "space_group": "R-3", "property": "elastic stiffness", "method": {"name": "r²SCAN, from the stresses under strains of about 1% with the atoms relaxed, at 0 K", "program": "dft", "known_error": "In our tests of r²SCAN on semiconductors and insulators without moments, the bulk modulus was typically 6% from the measured one (167 crystals), and the shear modulus 4%, mostly too high (57)."}, "notes": ["The constants are the independent ones, in Voigt's notation, with x along a and y in the plane of a and b.", "The first three moduli are a polycrystal's, as Hill's means of Reuss's and Voigt's bounds, and they give the sound speeds and the Debye temperature. The hydrostatic bulk modulus is a single crystal's, in the limit of zero pressure. The minimum conductivity is Cahill's estimate of what vibrations alone would carry in the same solid fully disordered, at high temperature, and isn't the crystal's.", "An elastically stable crystal can still have unstable vibrations."], "structure": {"cell": {"a": 9.651, "c": 9.282}, "sites": [["Y", "18f", 0.0459, 0.2577, 0.6455], ["Cr", "3a", 0, 0, 0], ["O", "18f", 0.0339, 0.2252, 0.4019], ["O", "18f", 0.041, 0.178, 0.8907]], "relaxed_in": "r²SCAN", "starting_structure": "a guess, made by putting other elements into another crystal's structure, and relaxing or resizing it with learned potentials"}, "values": {"bulk_modulus_GPa": 155, "shear_modulus_GPa": 63.0, "young_modulus_GPa": 166, "poisson_ratio": 0.32, "elastically_stable": true, "elastic_constants_GPa": {"C11": 236, "C12": 134, "C13": 99.2, "C33": 256, "C44": 73.0, "C14": -8.8, "C15": 11.2}, "density_g_per_cm3": 5.17, "hydrostatic_bulk_modulus_GPa": 155, "bulk_modulus_bounds_GPa": [155, 155], "shear_modulus_bounds_GPa": [60.3, 65.7], "universal_anisotropy_index": 0.45, "bulk_over_shear_modulus": 2.45, "young_moduli_along_x_y_z_GPa": [145, 145, 203], "linear_compressibilities_along_x_y_z_per_TPa": [2.09, 2.09, 2.28], "longitudinal_sound_speed_km_per_s": 6.79, "transverse_sound_speed_km_per_s": 3.49, "mean_sound_speed_km_per_s": 3.91, "debye_temperature_K": 493, "minimum_lattice_thermal_conductivity_W_per_m_K": 1.4}, "ground_state": {"method": "r²SCAN", "program": "dft", "energy_above_hull_meV_per_atom": 88, "magnetic_order": "none"}, "notes_on_the_results": {"notes": ["The remaining notes are on the crystal's structure and ground state.", "At its size, the gap in r²SCAN is typically 20 to 40% too narrow, by our tests, and can be under half the real one."]}, "run_times": {"this_property": ["r²SCAN relaxation in a fixed cell for the elastic constants, 5 runs (19 atoms, 250 k-points): from 12 s (2 steps) to 59 s (5 steps) on 16 vCPUs, summing to 3.8 min."]}}